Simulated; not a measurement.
{"formula": "Ca2TeAt2", "space_group": "P-3m1", "property": "Bader charges", "method": {"name": "r²SCAN+rVV10, with Bader's analysis of the density", "program": "our DFT code", "known_error": "In our tests on over 100 crystals, our DFT code's and VASP's mean charges of an element differed by 0.01 e in the median, and by about 0.3 e at most, in perchlorates, where our DFT code's match a calculation with all the electrons."}, "notes": ["A Bader charge is not an oxidation state: in a salt it's usually smaller, and in an alloy it also counts how the atoms share the space.", "Our own script averages the atoms' charges, and gives any maximum of the density on a bond between two like atoms of a non-metal or metalloid to those atoms.", "The values leave out spin–orbit coupling.", "The remaining notes are on the crystal's structure and ground state.", "Nearly all the compounds of At from which the hull is built are copies of like elements' compounds, so a missing competing phase is likelier than usual.", "Spin–orbit coupling, left out unless a result names it, is strong in At. In our r²SCAN tests it raised four astatides' formation energies by 0.2 eV per At atom, lowered KAtF₄'s by as much, and narrowed the astatides' gaps by up to 0.9 eV.", "The gap in r²SCAN+rVV10 is typically 20 to 30% too narrow, by our tests.", "With spin–orbit coupling a gap in r²SCAN+rVV10 is usually too narrow, so it needn't be nearer the real one than the gap without."], "values": {"mean_charges_e": {"Ca": 1.48, "Te": -1.49, "At": -0.74}, "mean_basin_volumes_Å3": {"Ca": 14.9, "Te": 49.9, "At": 56.2}}, "structure": {"cell": {"a": 4.516, "c": 10.926}, "sites": [["Ca", "2d", "1/3", "2/3", 0.1671], ["Te", "1a", 0, 0, 0], ["At", "2d", "1/3", "2/3", 0.6603]], "relaxed_in": "r²SCAN+rVV10", "starting_structure": "a guess, made by putting other elements into another crystal's structure, with its cell estimated from like compounds, by learned potentials and a fit to DFT's volumes"}, "ground_state": {"method": "r²SCAN+rVV10", "program": "our DFT code", "energy_above_hull_meV_per_atom": 2, "magnetic_order": "none"}, "notes_on_the_results": {"notes": ["The remaining notes are on the crystal's structure and ground state.", "The crystal's relaxation began in space group C2/m with 5 atoms in the primitive cell, and ended within 0.03 Å of the higher symmetry of space group P-3m1."]}, "run_times": {"this_property": ["Our DFT code, r²SCAN+rVV10 single point with Bader charges (5 atoms, 192 k-points): 42 s on 4 vCPUs (Intel Xeon)."]}}